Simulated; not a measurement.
{"material": "I4/mmm Ca₂ZnN₂(001) on Amm2 BaTiO₃(100)", "family": "junctions of semiconductors and insulators", "design": {"substrate": "BaTiO3 Amm2", "film": "Ca2ZnN2", "fit": 1}, "method": "One abrupt interface between two stoichiometric slabs in vacuum, at 0 K, with the film strained to the substrate. Indices are on the axes of each space group's standard setting. Each crystal was relaxed beforehand in r²SCAN+rVV10 in VASP. The learned potential PET-MAD ranked its faces and endings, and with D3 chose the arrangement, and but for magnetic metals and some other magnets set the film's thinning and inner displacements and each slab's far face, which DFT holds as they are. r²SCAN+rVV10 in our DFT code (PAW, 480 eV, dipole correction) relaxed up to 6 Å on each side of the interface, and the same atoms of each slab alone, for up to three pairs of endings. The values are those of the pair with the highest work of separation less the cost of its two cuts, which is the potential's less what the bare slabs gain in DFT. Band edges are those of the unstrained bulk crystals in HSE06, plus any spin–orbit shift from r²SCAN in VASP, lined up by the atoms' potentials in each slab's middle, and followed to the interface along any field there.", "check_against_measurements": {"summary": "The valence offsets were compared with published measurements on 103 pairs, whatever face was measured, and the conduction offsets on 40, many of them derived from measured gaps. They were 0.91 and 0.93 eV off (root mean square). Half of the valence offsets were within 0.38 eV, but 19 missed by over 1 eV, and the worst by 3.9 eV. Sorted afterwards, those with a face that is said to be made neutral by a partly filled plane, or with a warning of a field, did no better than predicting no change, and those with a gap of over 6 eV were about 1.2 eV off. The work and the dipole are unchecked. About a fifth of the library was added after this comparison: most of its magnets, ordered alloys and semimetals, every crystal of over 24 atoms, and those with Pr, Nd or a noble gas.", "properties": {"valence offset": {"bar": "missed, with a mean error in a change of 0.92 eV, against a bar of 0.35 and 1.76 for predicting no change", "least_change_taken_as_resolved": "0.95 eV"}, "conduction offset": {"bar": "missed, with a mean error in a change of 0.70 eV, against a bar of 0.35 and 1.42 for predicting no change", "least_change_taken_as_resolved": "0.95 eV"}}}, "known_limit": "Our DFT code often warns that a k-mesh, which is shifted off Γ, lacks the crystal's symmetry. For 107 bulk crystals with that warning, the HSE06 gaps were within 0.1 eV of VASP's. Its effect on the slabs is untested.", "warnings": ["Nothing tests how far the two crystals would react in time, or whether this interface could be grown. Other faces, endings or oxygen contents can give very different values."], "caution": "Some of these results are doubtful; see the notes after them.", "substrate": {"formula": "BaTiO3", "space_group": "Amm2", "lattice_lengths_A": [3.972, 5.668, 5.683], "face": "(100)", "cells_in_the_ending": 1, "outer_planes_before_relaxing": "TiO₂, BaO at 2.0 Å", "on_the_relaxed_bare_face": "each element's outermost atom lies at a depth of 0.0 Å for O, 0.1 Å for Ti and 1.9 Å for Ba", "hse06_gap_eV": 3.52, "r2scan_rvv10_gap_without_spin_orbit_coupling_eV": 2.44, "spin_orbit_coupling_included": true, "bare_ionisation_energy_eV": 7.5, "bare_electron_affinity_eV": 3.99}, "film": {"formula": "Ca2ZnN2", "space_group": "I4/mmm", "lattice_lengths_A": [3.563, 3.563, 12.53], "face": "(001)", "cells_in_the_ending": 1, "outer_planes_before_relaxing": "CaN, Zn at 2.0 Å", "on_the_relaxed_bare_face": "each element's outermost atom lies at a depth of 0.0 Å for Ca, 0.2 Å for N and 2.0 Å for Zn", "note": "The lattice lengths are the unstrained crystal's, and the bare levels the strained film's.", "hse06_gap_eV": 1.6, "r2scan_rvv10_gap_without_spin_orbit_coupling_eV": 0.94, "spin_orbit_coupling_included": true, "bare_ionisation_energy_eV": 2.61, "bare_electron_affinity_eV": 1.01}, "fit": "5 cells of Ca₂ZnN₂(001) on 4 of BaTiO₃(100), with [120] along [011], in 64.4 Å² and 200 atoms; the film is strained by +0.9% and +0.6% in the plane and −0.3% along its normal", "values": {"valence_offset_eV": 1.73, "conduction_offset_eV": -0.19, "work_of_separation_J_per_m2": 1.53, "shortest_distance_across_A": 1.9, "interface_dipole_eV": -3.17, "alignment": "straddling (type I), with the lower conduction edge in Ca₂ZnN₂ and the higher valence edge in Ca₂ZnN₂"}, "standard_errors": {}, "definitions": {"valence_offset_eV": "The film's valence edge less the substrate's.", "conduction_offset_eV": "The film's conduction edge less the substrate's.", "work_of_separation_J_per_m2": "The energy to part the interface into two relaxed slabs, with the film still strained.", "shortest_distance_across_A": "The shortest distance between an atom of the substrate and one of the film.", "interface_dipole_eV": "How far joining raises the film's levels against the substrate's, from where a common vacuum level puts them."}, "search": ["the learned potential PET-MAD, with D3's dispersion, relaxed 32 placings of 2 pairs of endings, and has a work of separation of 1.57 J/m² for this one", "BaTiO₃ ends, before relaxing and in one cell of its face, in TiO₂, BaO at 2.0 Å", "Ca₂ZnN₂ ends, before relaxing and in one cell of its face, in CaN, Zn at 2.0 Å"], "other_endings": ["in the same DFT with BaTiO₃ ending in BaO, TiO₂ at 2.0 Å, which ranks 0.87 J/m² behind: valence offset +2.11 eV, conduction offset +0.20 eV, dipole +0.81 eV and work of separation 0.67 J/m², with a bare ionisation energy of 3.91 eV for BaTiO₃ and Ca–O nearest across (its joined cell's furthest atom, of Ca, moved 0.71 Å)"], "bonding": "shortest distance across 1.90 Å (N–Ti, the film's atom first); contacts within 1.17 times their covalent radii and 0.7 Å of both atoms' shortest: N–Ti 3.1 per nm² at 1.90–1.91 Å, Ca–O 12.4 per nm² at 2.20–2.75 Å", "structure": {"cell_A": [[8.027, 0.0, 0.0], [0.021, 8.027, 0.0], [0.0, 0.0, 56.0]], "symbols": "Ba O Ti O O Ba O Ti O O Ba O Ti O O Ba O Ti O O Ba O Ti O O Ba O Ti O O Ba O Ti O O Ba O Ti O O Ba O Ti O O Ba O Ti O O Ba O Ti O O Ba O Ti O O Ba O Ti O O Ba O Ti O O Ba O Ti O O Ba O Ti O O Ba O Ti O O Ba O Ti O O Ba O Ti O O Ba O Ti O O Ca N Zn N Ca Ca N Zn N Ca Ca N Zn N Ca Ca N Zn N Ca Ca N Zn N Ca Ca N Zn N Ca Ca N Zn N Ca Ca N Zn N Ca Ca N Zn N Ca Ca N Zn N Ca Ca N Zn N Ca Ca N Zn N Ca Ca N Zn N Ca Ca N Zn N Ca Ca N Zn N Ca Ca N Zn N Ca Ca N Zn N Ca Ca N Zn N Ca Ca N Zn N Ca Ca N Zn N Ca", "substrate_atoms": 100, "positions_from_the_learned_potential_A": [[0.03, 8.02, 6.59], [2.07, 2.06, 6.54], [1.98, 1.97, 8.44], [2.05, 0.07, 8.45], [0.07, 2.05, 8.45], [0.01, 0.0, 10.49], [2.07, 2.06, 10.48], [1.97, 1.97, 12.45], [2.06, 0.08, 12.45], [0.09, 2.06, 12.45], [0.01, 0.01, 14.43], [2.07, 2.06, 14.43], [1.97, 1.97, 16.42], [2.06, 0.08, 16.42], [0.09, 2.06, 16.42], [0.01, 0.01, 18.41], [2.07, 2.06, 18.41], [1.92, 1.97, 20.33], [2.05, 0.11, 20.4], [0.09, 2.07, 20.43], [0.04, 7.97, 22.42], [2.04, 2.0, 22.4], [1.96, 1.77, 24.18], [2.2, 7.98, 24.4], [0.16, 2.02, 24.44], [0.02, 4.01, 6.59], [2.08, 6.08, 6.54], [1.99, 5.99, 8.44], [2.06, 4.08, 8.45], [0.08, 6.06, 8.45], [0.02, 4.02, 10.49], [2.08, 6.08, 10.48], [1.98, 5.98, 12.45], [2.07, 4.09, 12.45], [0.1, 6.07, 12.45], [0.02, 4.02, 14.43], [2.08, 6.08, 14.43], [1.98, 5.98, 16.42], [2.07, 4.09, 16.42], [0.1, 6.07, 16.42], [0.02, 4.02, 18.41], [2.08, 6.08, 18.41], [1.97, 5.94, 20.45], [2.07, 4.06, 20.41], [0.11, 6.06, 20.39], [0.03, 4.15, 22.63], [2.1, 6.03, 22.33], [2.47, 5.89, 24.76], [2.18, 4.05, 24.51], [8.03, 6.18, 24.67], [4.04, 8.02, 6.59], [6.08, 2.06, 6.54], [6.0, 1.97, 8.44], [6.06, 0.07, 8.45], [4.08, 2.05, 8.45], [4.02, 0.0, 10.49], [6.08, 2.06, 10.48], [5.98, 1.97, 12.45], [6.07, 0.08, 12.45], [4.1, 2.06, 12.45], [4.02, 0.01, 14.43], [6.08, 2.06, 14.43], [5.98, 1.97, 16.42], [6.07, 0.08, 16.42], [4.1, 2.06, 16.42], [4.02, 0.01, 18.41], [6.08, 2.06, 18.41], [5.97, 1.99, 20.33], [6.09, 0.14, 20.41], [4.12, 2.07, 20.41], [4.06, 7.96, 22.31], [6.0, 2.11, 22.43], [5.76, 2.16, 24.21], [6.07, 0.29, 24.53], [3.94, 1.98, 24.42], [4.03, 4.01, 6.59], [6.09, 6.08, 6.54], [6.01, 5.99, 8.44], [6.07, 4.08, 8.45], [4.09, 6.06, 8.45], [4.03, 4.02, 10.49], [6.09, 6.08, 10.48], [5.99, 5.98, 12.45], [6.08, 4.09, 12.45], [4.11, 6.07, 12.45], [4.03, 4.02, 14.43], [6.09, 6.08, 14.43], [5.99, 5.98, 16.42], [6.08, 4.09, 16.42], [4.11, 6.07, 16.42], [4.03, 4.02, 18.41], [6.09, 6.08, 18.41], [6.03, 5.95, 20.45], [6.1, 4.08, 20.42], [4.13, 6.06, 20.39], [4.03, 4.12, 22.4], [6.14, 6.13, 22.33], [6.19, 6.49, 24.82], [6.02, 3.94, 24.57], [4.26, 6.15, 24.41], [1.36, 0.66, 49.46], [0.56, 6.28, 49.22], [0.56, 6.28, 47.4], [0.56, 6.28, 45.58], [1.35, 0.66, 45.38], [0.56, 6.28, 43.22], [7.78, 3.87, 43.01], [1.35, 0.66, 41.18], [1.35, 0.66, 39.36], [0.56, 6.28, 39.15], [1.35, 0.66, 36.97], [0.56, 6.28, 36.76], [0.56, 6.28, 34.94], [0.56, 6.28, 33.11], [1.35, 0.66, 32.9], [0.55, 6.3, 30.73], [7.75, 3.85, 30.7], [1.54, 0.83, 28.8], [1.71, 1.07, 27.03], [0.39, 6.32, 26.86], [2.97, 5.48, 49.46], [2.16, 3.07, 49.22], [2.16, 3.07, 47.4], [2.16, 3.07, 45.58], [2.97, 5.48, 45.38], [2.16, 3.07, 43.22], [1.35, 0.66, 43.01], [2.97, 5.48, 41.18], [2.97, 5.48, 39.36], [2.16, 3.07, 39.15], [2.97, 5.48, 36.97], [2.16, 3.07, 36.76], [2.16, 3.07, 34.94], [2.16, 3.07, 33.11], [2.97, 5.48, 32.9], [2.18, 3.08, 30.75], [1.34, 0.63, 30.59], [2.92, 5.74, 28.51], [2.7, 5.82, 26.64], [2.17, 3.41, 26.72], [6.19, 7.08, 49.46], [5.38, 4.68, 49.22], [5.38, 4.68, 47.4], [5.37, 4.67, 45.58], [6.18, 7.08, 45.38], [5.37, 4.68, 43.22], [4.56, 2.27, 43.01], [6.18, 7.08, 41.18], [6.18, 7.08, 39.36], [5.37, 4.68, 39.15], [6.18, 7.08, 36.97], [5.37, 4.68, 36.76], [5.37, 4.68, 34.94], [5.37, 4.68, 33.11], [6.18, 7.08, 32.9], [5.37, 4.64, 30.72], [4.52, 2.27, 30.59], [6.01, 6.97, 28.55], [6.05, 6.67, 26.7], [5.63, 4.26, 26.72], [7.79, 3.87, 49.46], [6.97, 1.47, 49.22], [6.97, 1.47, 47.4], [6.97, 1.46, 45.58], [7.78, 3.87, 45.38], [6.97, 1.47, 43.22], [6.18, 7.08, 43.01], [7.78, 3.87, 41.18], [7.78, 3.87, 39.36], [6.97, 1.47, 39.15], [7.78, 3.87, 36.97], [6.97, 1.47, 36.76], [6.97, 1.47, 34.94], [6.97, 1.46, 33.11], [7.78, 3.87, 32.9], [7.0, 1.45, 30.75], [6.17, 7.07, 30.36], [7.86, 3.88, 28.92], [7.98, 4.0, 27.17], [7.5, 1.59, 26.57], [4.57, 2.27, 49.46], [3.78, 7.89, 49.22], [3.78, 7.89, 47.4], [3.78, 7.88, 45.58], [4.57, 2.27, 45.38], [3.78, 7.89, 43.22], [2.97, 5.48, 43.01], [4.56, 2.27, 41.18], [4.56, 2.27, 39.36], [3.78, 7.89, 39.15], [4.56, 2.27, 36.97], [3.78, 7.89, 36.76], [3.78, 7.89, 34.94], [3.78, 7.89, 33.11], [4.56, 2.27, 32.9], [3.77, 7.91, 30.73], [2.96, 5.5, 30.31], [4.77, 2.14, 28.8], [5.19, 2.03, 27.07], [3.88, 0.22, 26.21]], "relaxed_positions_A": [[0.03, 8.02, 6.59], [2.07, 2.06, 6.54], [1.98, 1.97, 8.44], [2.05, 0.07, 8.45], [0.07, 2.05, 8.45], [0.01, 0.0, 10.49], [2.07, 2.06, 10.48], [1.97, 1.97, 12.45], [2.06, 0.08, 12.45], [0.09, 2.06, 12.45], [0.01, 0.01, 14.43], [2.07, 2.06, 14.43], [1.97, 1.97, 16.42], [2.06, 0.08, 16.42], [0.09, 2.06, 16.42], [0.01, 0.01, 18.41], [2.07, 2.06, 18.41], [1.93, 1.98, 20.34], [2.05, 0.11, 20.4], [0.08, 2.06, 20.42], [0.04, 7.96, 22.42], [2.04, 2.01, 22.39], [1.96, 1.78, 24.17], [2.2, 7.98, 24.39], [0.14, 2.01, 24.45], [0.02, 4.01, 6.59], [2.08, 6.08, 6.54], [1.99, 5.99, 8.44], [2.06, 4.08, 8.45], [0.08, 6.06, 8.45], [0.02, 4.02, 10.49], [2.08, 6.08, 10.48], [1.98, 5.98, 12.45], [2.07, 4.09, 12.45], [0.1, 6.07, 12.45], [0.02, 4.02, 14.43], [2.08, 6.08, 14.43], [1.98, 5.98, 16.42], [2.07, 4.09, 16.42], [0.1, 6.07, 16.42], [0.02, 4.02, 18.41], [2.08, 6.08, 18.41], [1.98, 5.95, 20.45], [2.07, 4.05, 20.41], [0.1, 6.06, 20.39], [0.03, 4.15, 22.64], [2.1, 6.02, 22.34], [2.46, 5.88, 24.74], [2.18, 4.03, 24.51], [8.03, 6.18, 24.66], [4.04, 8.02, 6.59], [6.08, 2.06, 6.54], [6.0, 1.97, 8.44], [6.06, 0.07, 8.45], [4.08, 2.05, 8.45], [4.02, 0.0, 10.49], [6.08, 2.06, 10.48], [5.98, 1.97, 12.45], [6.07, 0.08, 12.45], [4.1, 2.06, 12.45], [4.02, 0.01, 14.43], [6.08, 2.06, 14.43], [5.98, 1.97, 16.42], [6.07, 0.08, 16.42], [4.1, 2.06, 16.42], [4.02, 0.01, 18.41], [6.08, 2.06, 18.41], [5.98, 1.99, 20.33], [6.09, 0.13, 20.4], [4.11, 2.07, 20.41], [4.06, 7.96, 22.31], [6.02, 2.11, 22.42], [5.78, 2.15, 24.19], [6.06, 0.27, 24.51], [3.95, 1.97, 24.41], [4.03, 4.01, 6.59], [6.09, 6.08, 6.54], [6.01, 5.99, 8.44], [6.07, 4.08, 8.45], [4.09, 6.06, 8.45], [4.03, 4.02, 10.49], [6.09, 6.08, 10.48], [5.99, 5.98, 12.45], [6.08, 4.09, 12.45], [4.11, 6.07, 12.45], [4.03, 4.02, 14.43], [6.09, 6.08, 14.43], [5.99, 5.98, 16.42], [6.08, 4.09, 16.42], [4.11, 6.07, 16.42], [4.03, 4.02, 18.41], [6.09, 6.08, 18.41], [6.03, 5.95, 20.45], [6.1, 4.08, 20.42], [4.12, 6.05, 20.39], [4.03, 4.12, 22.39], [6.13, 6.12, 22.33], [6.19, 6.48, 24.8], [6.01, 3.93, 24.56], [4.25, 6.14, 24.42], [1.37, 0.68, 49.48], [0.58, 6.3, 49.25], [0.58, 6.3, 47.43], [0.58, 6.3, 45.61], [1.37, 0.68, 45.41], [0.58, 6.3, 43.25], [7.8, 3.89, 43.04], [1.37, 0.68, 41.21], [1.37, 0.68, 39.39], [0.58, 6.3, 39.18], [1.37, 0.68, 37.0], [0.58, 6.3, 36.79], [0.58, 6.3, 34.97], [0.58, 6.3, 33.14], [1.37, 0.68, 32.93], [0.57, 6.32, 30.74], [7.78, 3.88, 30.71], [1.55, 0.81, 28.81], [1.69, 1.05, 27.04], [0.38, 6.31, 26.85], [2.99, 5.5, 49.48], [2.18, 3.09, 49.25], [2.18, 3.09, 47.43], [2.18, 3.09, 45.61], [2.99, 5.5, 45.41], [2.18, 3.09, 43.25], [1.37, 0.68, 43.04], [2.99, 5.5, 41.21], [2.99, 5.5, 39.39], [2.18, 3.09, 39.18], [2.99, 5.5, 37.0], [2.18, 3.09, 36.79], [2.18, 3.09, 34.97], [2.18, 3.09, 33.14], [2.99, 5.5, 32.93], [2.2, 3.09, 30.76], [1.37, 0.66, 30.61], [2.95, 5.76, 28.5], [2.68, 5.81, 26.64], [2.15, 3.41, 26.72], [6.21, 7.1, 49.48], [5.39, 4.7, 49.25], [5.4, 4.7, 47.43], [5.39, 4.69, 45.61], [6.2, 7.1, 45.41], [5.39, 4.7, 43.25], [4.58, 2.29, 43.04], [6.2, 7.1, 41.21], [6.2, 7.1, 39.39], [5.39, 4.7, 39.18], [6.2, 7.1, 37.0], [5.39, 4.7, 36.79], [5.39, 4.7, 34.97], [5.39, 4.69, 33.14], [6.2, 7.1, 32.93], [5.39, 4.66, 30.73], [4.55, 2.28, 30.61], [6.0, 7.02, 28.54], [6.05, 6.66, 26.69], [5.6, 4.26, 26.7], [7.8, 3.89, 49.48], [6.99, 1.49, 49.25], [6.99, 1.49, 47.43], [6.99, 1.48, 45.61], [7.8, 3.89, 45.41], [6.99, 1.48, 43.25], [6.2, 7.1, 43.04], [7.8, 3.89, 41.21], [7.8, 3.89, 39.39], [6.99, 1.48, 39.18], [7.8, 3.89, 37.0], [6.99, 1.48, 36.79], [6.99, 1.48, 34.97], [6.99, 1.48, 33.14], [7.8, 3.89, 32.93], [7.02, 1.48, 30.75], [6.19, 7.1, 30.36], [7.85, 3.89, 28.92], [7.95, 3.99, 27.16], [7.5, 1.6, 26.57], [4.59, 2.29, 49.48], [3.8, 7.91, 49.25], [3.8, 7.91, 47.43], [3.8, 7.9, 45.61], [4.58, 2.29, 45.41], [3.8, 7.91, 43.25], [2.99, 5.5, 43.04], [4.58, 2.29, 41.21], [4.58, 2.29, 39.39], [3.8, 7.91, 39.18], [4.58, 2.29, 37.0], [3.8, 7.91, 36.79], [3.8, 7.91, 34.97], [3.79, 7.91, 33.14], [4.58, 2.29, 32.93], [3.79, 7.93, 30.75], [2.99, 5.53, 30.31], [4.75, 2.14, 28.81], [5.16, 2.02, 27.07], [3.88, 0.2, 26.18]], "largest_force_eV_per_A": 0.02}, "notes_on_the_results": {"warnings": ["The crystals have begun to react or mix, and the values include that. These atoms have lost at least half of their shortest bonds to their own crystal, and are bonded to the other: 2 O of BaTiO₃ (from Ti to Ca)."]}, "run_times": ["structure search with the learned potential PET-MAD and D3 (200 atoms): 630 s on 16 vCPUs (AMD EPYC).", "r²SCAN+rVV10 potentials and edges of a bulk crystal in our DFT code, 2 runs (5 atoms): 7 to 17 s each on 16 vCPUs (Intel Xeon).", "HSE06 band edges of a bulk crystal in our DFT code, 2 runs (5 atoms): 6 to 19 s each on 16 vCPUs (AMD EPYC, Intel Xeon).", "r²SCAN+rVV10 relaxation of a slab in our DFT code, 5 runs (100 to 200 atoms): 50 to 784 s each on 16 vCPUs (AMD EPYC, Intel Xeon).", "r²SCAN+rVV10 single point of a slab in our DFT code, 2 runs (200 atoms): 195 to 247 s each on 60 vCPUs (AMD EPYC).", "r²SCAN+rVV10 single point of a slab in our DFT code, 3 runs (100 atoms): 44 to 465 s each on 16 vCPUs (AMD EPYC, Intel Xeon)."]}